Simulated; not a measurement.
{"film": "amorphous In–Ga oxide (In:Ga = 1:1)", "defect": "one added Cl", "series": "Added Cl atoms in amorphous In–Ga oxide (In:Ga = 1:1), from site to site", "method": "Plane-wave PAW DFT in our DFT code, at the one k-point (¼, ¼, ¼) and at the film's own fixed lattice. r²SCAN found the structures, with the middle of a smooth cutoff at 330 eV in the searches and then at 540 eV. HSE06, DD-PBE0 and HISS are single points at those structures, at 510 eV. DD-PBE0 has 1/ε∞ = 0.275 of exact exchange, by the film's calculated ε∞, and HISS is a double range-separated hybrid. An even number of electrons was relaxed without spin, and then tested for a lower magnetic state in r²SCAN, but not in the hybrids. \"HSE06, relaxed\" is no single point, but has each structure converged again in HSE06. At each charge DFT relaxed starting structures about the site. Where a first round of those gave a form of the wanted sort, with an even number of electrons, a learned potential proposed more. The lowest form of that sort was taken, which needn't be the lowest in the cell. Where hops were searched, it then settled, step by step, into any lower minimum that it reaches with its charge kept, either over less than 0.2 eV or, if that minimum is no hop away, by a way no higher than its lowest hop. The film wasn't annealed about it. Only the ion Cl⁻ was searched, between the film's atoms or in the place of an O that it pushes out. The first starts lay within about 3.5 Å of the chosen O, and were followed wherever they relaxed to. A hop moves the defect by over 1.5 Å, or changes which anions are bonded to each other. It keeps its charge all the way, and in r²SCAN has a barrier back of at least 0.15 eV. Ways on which the charge leaves for a band weren't aimed at, and don't count. A move of under 2.5 Å counts only if the ion both loses a metal and gains one. Changing places with an O was hardly searched. A hop may only cross the void that it's in, and leaving that can take several times as much, so the lowest doesn't show how mobile it is. A hop's barrier is r²SCAN's highest saddle over the start, with no zero-point energy or correction for images. Where it has several, those within 0.1 eV of that one were tested too, and some lower ones, as where its prefactor is large. Its rate adds the waiting time over any of them that lengthens the wait by a quarter or more in some method. An untested one may still be the slowest. A rate is along that one way, and counts no time in any minimum but the start. A hop's end may fall further. A single hop may be undone, so these aren't the activation energies of diffusion. Climbing-image nudged elastic bands (NEBs) ran towards the likeliest neighbouring minima. A saddle was sought at each hump, and any that converged was relaxed down both sides, until saddles, or NEBs with no hump, joined the two ends, or a few rounds had run. The lowest hops found are given, with each sort of end in turn. Rates are from harmonic transition-state theory with quantum modes and no thermal expansion, times Skodje and Truhlar's tunnelling factor for a parabolic barrier. A prefactor is one saddle's rate divided by exp(−barrier/kT), so it includes the zero-point energy, which the barrier leaves out. Every method's rate has r²SCAN's prefactor, in which any other mode within 15 cm⁻¹ of zero counts as 15. The modes are the whole cell's, at the lower cutoff. Structures and charges are r²SCAN's. A way that was still unjoined after a few rounds of NEBs was dropped, unless those put it under every joined hop, in which case more were run. In, Ga and Zn count as bonded to O, F or N within 2.65, 2.35 and 2.5 Å, and to Cl within 0.35 more. Two anions are bonded within 2.1 Å, or 2.3 with Cl. A metal's count of O leaves out an added O₂. Its bond to O is broken or made if it passes that length by 0.15 Å on both sides.", "film's_making": "The film is modelled by 8 cubic, periodic and stoichiometric cells of 180 atoms, with no surface and no hydrogen of their own. A learned potential cooled each from a melt, at 10 K/ps from 1,900 to 700 K, at no pressure. r²SCAN relaxed the cells to zero pressure, though a cube keeps a shear stress of about 1 GPa, and aged them: it put a vacancy (neutral, and +2) or a proton at each O, or a hydride beside each metal atom, relaxed, undid that and relaxed again, and kept any form that was over 0.04 eV lower with no O–O or metal–metal bond. A wider search can still find lower ones. A sputtered or ALD film isn't made so, and its structure may differ.", "known_errors": "At 14 sites of seven such defects in two compositions, r²SCAN's search was repeated with about twice the starts and paths. Two, of F and Cl in an O's place, found lower starts and hadn't ended. Of the others' 14 lowest barriers, eight stayed within 0.05 eV, and six fell, by 3 to 23%, so a lower hop is often missed. Converged again in cells four times as large, in r²SCAN at the lower cutoff, 13 barriers moved by 0.06 eV (root mean square; 4% of their mean), and one of them by about 20%. Another, which moves 26 atoms, didn't converge there. At the same structures, 94 r²SCAN barriers, none of them O₂'s, differed in VASP by 0.05 eV (root mean square; 4% of their mean), and the oxide ion's by 9%. Against the RPA at the same structures, 131 barriers of F, Cl, N₂ and the oxide ion differed by 8% in r²SCAN, 4% in HSE06, 5% in DD-PBE0 and 14% in HISS (root mean squares, over their mean of 1.3 eV). These defects' prefactors weren't tested, and nor was the harmonic approximation.", "lab_check": "We know of no measured barrier or rate that is surely this defect's, so these values are unchecked.", "cell": {"atoms": "In36 Ga36 O108", "side_Å": 13.23, "film's_density_g/cm³": 6.02}, "site": "cell 6, site 79, an O that was chosen at random, apart from its cell's others", "charges": [{"charge": "−1", "start": {"it_is": "a chloride ion", "its_anions": [{"atom": "Cl", "its_metals_(and_how_many_O_each_has)": "In at 2.59 Å (5 O), In at 2.60 Å (4 O), In at 2.78 Å (6 O)", "Bader_charge_e": -0.69}]}, "search": "21 relaxations at neighbouring places, 33 NEBs and 24 saddles, some of which may be the same", "hops": [{"hop": "Cl moves to another place", "its_move_Å": 3.18, "its_metals": {"kept": "In2", "lost": "In", "gained": "In"}, "saddles_on_the_way": 4, "film's_change": {"furthest_move": "Cl by 3.18 Å", "move_over_0.5_Å": "1 Cl, 3 O and 4 In", "bonds_broken": "4 In–O and 1 Ga–O", "bonds_made": "3 In–O and 1 Ga–O"}, "saddle": {"its_unstable_mode_moves_most": "O", "its_anions": [{"atom": "Cl", "its_metals_(and_how_many_O_each_has)": "Ga at 2.42 Å (4 O), In at 2.52 Å (6 O), In at 2.89 Å (5 O)", "Bader_charge_e": -0.64}], "moving_O's_metals": "In at 2.08 Å (6 O), In at 2.10 Å (5 O), In at 2.64 Å (6 O)", "atoms_within_3.5_Å_of_the_moving_O_xyz": "O 0.00 0.00 0.00; In -1.46 -1.17 -0.91; In -0.95 0.61 1.77; Cl 1.93 0.72 1.63; In 1.98 1.59 -0.74; In 1.79 -1.93 -0.72; O -2.71 -0.29 0.69; O 0.15 -2.08 -1.93; O -1.84 0.27 -2.41; O 2.78 -0.25 -1.38; O 0.55 2.23 -2.19; O -1.57 -2.91 0.49; Ga -0.52 1.19 -3.24", "imaginary_wavenumber_cm⁻¹": 81}, "end": {"it_is": "a chloride ion", "its_anions": [{"atom": "Cl", "its_metals_(and_how_many_O_each_has)": "In at 2.58 Å (5 O), In at 2.77 Å (5 O), In at 2.99 Å (5 O)", "Bader_charge_e": -0.67}]}, "end_over_the_start_eV": {"r²SCAN": 0.99, "HSE06": 1.18, "DD-PBE0": 1.24, "HISS": 1.5, "HSE06, relaxed": 1.18}, "barrier_eV": {"r²SCAN": 1.26, "HSE06": 1.41, "DD-PBE0": 1.47, "HISS": 1.73, "HSE06, relaxed": 1.41}, "barrier's_range_across_methods": {"eV": 0.47, "percent_of_their_mean": 33}, "repeats": [{"method": "Exact exchange with RPA correlation in our DFT code, on r²SCAN's orbitals, with a screening cutoff of 200 eV and at the same k-point and structures. The program warns of so coarse a mesh, but in one InGaZnO₄ cell a 2×2×2 one moved a level and two barriers of vacancies or H by under 0.01 eV (about 1% of a barrier).", "barrier_eV": 1.49}], "zero-point_change_eV": -0.09, "other_saddles_that_slow_it": [{"over_r²SCAN's_highest_eV": {"r²SCAN": -0.15, "HSE06": -0.23, "DD-PBE0": -0.26, "HISS": -0.43}, "imaginary_wavenumber_cm⁻¹": 80, "zero-point_change_eV": -0.03, "prefactor_THz": {"100 °C": 18.0, "250 °C": 16.0, "400 °C": 15.0}}], "rates": {"100 °C": {"prefactor_THz": 500.0, "log10_of_the_rate_per_second": {"r²SCAN": -2.4, "HSE06": -4.4, "DD-PBE0": -5.1, "HISS": -8.7, "HSE06, relaxed": -4.4}, "range_in_decades": 6.3}, "250 °C": {"prefactor_THz": 360.0, "log10_of_the_rate_per_second": {"r²SCAN": 2.2, "HSE06": 0.9, "DD-PBE0": 0.4, "HISS": -2.1, "HSE06, relaxed": 0.9}, "range_in_decades": 4.3}, "400 °C": {"prefactor_THz": 310.0, "log10_of_the_rate_per_second": {"r²SCAN": 4.7, "HSE06": 3.8, "DD-PBE0": 3.4, "HISS": 1.5, "HSE06, relaxed": 3.8}, "range_in_decades": 3.2}}, "notes": ["Its rates count the other saddle given too, while the barrier and the prefactor beside them are those of r²SCAN's highest alone. A height over it is from single points at both saddles, as the search left them, with spin tested only at a narrow gap. Relaxed HSE06 takes HSE06's."]}, {"hop": "Cl moves to another place", "its_move_Å": 4.74, "its_metals": {"kept": "In", "lost": "In2", "gained": "Ga"}, "saddles_on_the_way": 4, "film's_change": {"furthest_move": "Cl by 4.74 Å", "move_over_0.5_Å": "1 Cl and 2 O", "bonds_broken": "2 In–O"}, "saddle": {"its_unstable_mode_moves_most": "Cl", "its_anions": [{"atom": "Cl", "its_metals_(and_how_many_O_each_has)": "Ga at 2.55 Å (4 O), In at 2.84 Å (6 O), In at 2.85 Å (5 O), In at 2.89 Å (4 O)", "Bader_charge_e": -0.68}], "atoms_within_3.5_Å_of_the_moving_Cl_xyz": "Cl 0.00 0.00 0.00; Ga 1.88 1.73 -0.02; O -1.99 -0.86 -1.67; O 2.63 0.20 0.84; O 0.41 2.77 -0.39; In 0.15 1.33 -2.50; In 2.25 -1.74 0.06; In -2.89 0.01 -0.04; O 0.67 -2.73 -0.76; O -2.26 1.61 1.04; In -0.44 -2.17 -2.40; O 2.29 1.51 -1.88; O 0.71 -0.61 -3.20; Ga -1.15 3.11 0.55", "imaginary_wavenumber_cm⁻¹": 88}, "end": {"it_is": "a chloride ion", "its_anions": [{"atom": "Cl", "its_metals_(and_how_many_O_each_has)": "Ga at 2.45 Å (5 O), In at 2.65 Å (4 O)", "Bader_charge_e": -0.68}]}, "end_over_the_start_eV": {"r²SCAN": -0.14, "HSE06": -0.06, "DD-PBE0": -0.02, "HISS": 0.08, "HSE06, relaxed": -0.09}, "barrier_eV": {"r²SCAN": 1.37, "HSE06": 1.48, "DD-PBE0": 1.54, "HISS": 1.77, "HSE06, relaxed": 1.45}, "barrier's_range_across_methods": {"eV": 0.4, "percent_of_their_mean": 26}, "zero-point_change_eV": -0.08, "other_saddles_that_slow_it": [{"over_r²SCAN's_highest_eV": {"r²SCAN": -0.26, "HSE06": -0.3, "DD-PBE0": -0.33, "HISS": -0.47}, "imaginary_wavenumber_cm⁻¹": 80, "zero-point_change_eV": -0.03, "prefactor_THz": {"100 °C": 18.0, "250 °C": 16.0, "400 °C": 15.0}}], "rates": {"100 °C": {"prefactor_THz": 2200.0, "log10_of_the_rate_per_second": {"r²SCAN": -3.1, "HSE06": -4.7, "DD-PBE0": -5.4, "HISS": -8.5, "HSE06, relaxed": -4.2}, "range_in_decades": 5.4}, "250 °C": {"prefactor_THz": 1700.0, "log10_of_the_rate_per_second": {"r²SCAN": 2.0, "HSE06": 0.9, "DD-PBE0": 0.4, "HISS": -1.8, "HSE06, relaxed": 1.2}, "range_in_decades": 3.7}, "400 °C": {"prefactor_THz": 1600.0, "log10_of_the_rate_per_second": {"r²SCAN": 4.6, "HSE06": 3.9, "DD-PBE0": 3.6, "HISS": 2.0, "HSE06, relaxed": 4.2}, "range_in_decades": 2.7}}, "notes": ["Its prefactor is unusually large, as the modes are much softer at the saddle. The harmonic rate may be too high.", "Its rates count the other saddle given too, while the barrier and the prefactor beside them are those of r²SCAN's highest alone. A height over it is from single points at both saddles, as the search left them, with spin tested only at a narrow gap. Relaxed HSE06 takes HSE06's."]}], "barriers_of_the_other_hops_that_were_found,_in_r²SCAN_at_the_lower_cutoff_eV": [2.65], "notes": ["r²SCAN's search also met a minimum 0.14 eV under the start, with the defect 4.7 Å away and 3 of the atoms moved by over 0.5 Å."]}], "note_on_the_runs": "A run of rough relaxations has up to four, with the time of all and the steps of the longest.", "run_times": ["rough r²SCAN relaxations of a search, in our DFT code, 6 runs (181 atoms): 138 to 1,409 s each on 4 vCPUs (AMD EPYC, Intel Xeon).", "rough r²SCAN bands, with their saddles and descents, in our DFT code, 33 runs (181 atoms): 489 to 10,963 s each on 4 vCPUs (AMD EPYC, Intel Xeon).", "r²SCAN saddle search and single point, in our DFT code, 2 runs (181 atoms): 227 to 381 s each on 8 vCPUs (AMD EPYC, Intel Xeon).", "single points in HSE06, DD-PBE0, HISS, with the search for lower states, in our DFT code, 3 runs (181 atoms): 955 to 2,690 s each on 16 vCPUs (AMD EPYC, Intel Xeon).", "HSE06 saddle search and single point, in our DFT code (181 atoms): 46 s on one H100.", "r²SCAN relaxation and single point, in our DFT code, 2 runs (181 atoms): 746 to 766 s each on 8 vCPUs (Intel Xeon).", "HSE06 relaxation and single point, in our DFT code, 2 runs (181 atoms): 1,827 to 1,902 s each on 16 vCPUs (Intel Xeon).", "the whole cell's rough r²SCAN force constants, by finite differences, in our DFT code, 5 runs (181 atoms): 205 to 258 s each on one H100.", "single points in HSE06, DD-PBE0, HISS, with the search for lower states, in our DFT code (181 atoms): 55 s on one H100.", "HSE06 saddle search and single point, in our DFT code (181 atoms): 1,891 s on 16 vCPUs (Intel Xeon).", "single point with r²SCAN, then the RPA, in our DFT code, 2 runs (181 atoms): 329 to 331 s each on one H100.", "single points in r²SCAN, HSE06, DD-PBE0, HISS, with the search for lower states, in our DFT code, 4 runs (181 atoms): 44 to 54 s each on one H100."]}